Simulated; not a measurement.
{"property": "energy of slip along a plane", "host": "IrAl", "host_structure": "B2", "slip": "slip by [0 0 1] on (1 1 0)", "condition": "−3% of normal strain", "series": ["The slip by [0 0 1] on (1 1 0) in B2 IrAl, by normal strain"], "definition": "It's the generalised stacking-fault energy: the excess over the perfect crystal, for each unit of area, as the crystal above a plane slips on that below. Its highest value is the unstable fault energy, and isn't a dislocation's Peierls barrier. On the straight path the atoms and the cell relax only along the normal. Its second half mirrors its first. On the free path they also relax sideways, at right angles to the vector. No atom relaxes along the vector, and the plane keeps its smallest cell, so a lower route may exist. The strain lies along the normal, with the plane's lattice held. Every functional's energy is at r²SCAN's constant normal stress, and counts the work done against that, which is most of the strain's effect, so their agreement on it says little.", "method": "r²SCAN, with plane waves and PAW, in a leaning periodic cell of 22 atoms with no vacuum, and one slip plane in its 23 Å. The learned potential PET-MAD mapped 121 shifts, up to 1.1 Å to either side of the straight path, in the unstrained neutral crystal. Its lowest route gave the free path's starts. The plane waves faded out smoothly about a cutoff of 570 eV, with Gaussian smearing of 0.2 eV, and energies are taken to zero width. It was relaxed on 11×8×1 (generalised) k-points, and its energy is on 19×13×2 (generalised). The DFT code's search for lower electronic states ran on each final structure, and included magnetic ones. PBEsol, RPBE and LDA repeated the highest points as single points on r²SCAN's structures, at 330, 330 and 330 eV. The structures were scaled by 0.999 for PBEsol, 1.013 for RPBE and 0.992 for LDA, which brings the pure host to that functional's own volume. There is no spin–orbit coupling, and no vibration or temperature. Neighbours are listed out to 3.16 Å, or to 1.22 times the nearest one's distance if that is more.", "known_errors": "The energy of slip hasn't been checked against measurements. Cells half as long again moved six curves' tops by 0.3% on average. A search on a wider grid, with about four times the points, found no lower unbroken path for any of 20 curves drawn at random. The effect of strain or of carriers hasn't been checked against measurements.", "doubts": ["Some of these results are doubtful; see the notes after them."], "geometry_r2SCAN": {"vector_in_the_printed_cells_ang": [-2.994, 0.0, 0.0], "its_length_ang": 2.994, "gap_between_the_atomic_planes_ang": 2.053}, "straight_path": {"highest_energy_mJ_per_m2": {"r2SCAN": 2533, "PBEsol": 2441, "RPBE": 2200, "LDA": 2456}, "agreement": "The methods agree on the sign. They span 333, or 14% of their mean size.", "its_share_of_the_vector": 0.5, "steepest_slope_r2SCAN_GPa": 26.23, "curve_r2SCAN": {"share_of_the_vector": [0.1, 0.2, 0.3, 0.4, 0.5], "energy_mJ_per_m2": [319, 1033, 1789, 2339, 2533], "restoring_stress_GPa": [19.58, 26.0, 22.56, 12.77, 0.0], "expansion_along_the_normal_ang": [0.04, 0.14, 0.24, 0.32, 0.34], "shortest_distance_across_the_plane_ang": ["Al–Ir 2.42", "Ir–Al 2.39", "Ir–Al 2.40", "Ir–Al 2.42", "Ir–Al 2.43"]}, "at_the_highest_point_r2SCAN": {"on_the_coarser_mesh_mJ_per_m2": 2554, "nearest_inequivalent_atoms": [{"element": "Ir", "height_ang": -3.25, "neighbours_ang": "4 Al at 2.526, 4 Al at 2.593, 2 Ir at 2.936, 2 Ir at 2.969, 2 Ir at 2.994", "bader_charge_e": -2.39}, {"element": "Al", "height_ang": -3.18, "neighbours_ang": "2 Ir at 2.510, 2 Ir at 2.579, 4 Ir at 2.593, 2 Al at 2.891, 2 Al at 2.982, 2 Al at 2.994", "bader_charge_e": 2.34}, {"element": "Al", "height_ang": -1.21, "neighbours_ang": "1 Ir at 2.430, 2 Ir at 2.526, 4 Ir at 2.593, 2 Al at 2.891, 2 Al at 2.994", "bader_charge_e": 2.21}, {"element": "Ir", "height_ang": -1.17, "neighbours_ang": "1 Al at 2.430, 2 Al at 2.510, 4 Al at 2.593, 2 Ir at 2.969, 2 Ir at 2.994", "bader_charge_e": -2.23}, {"element": "Al", "height_ang": 1.26, "neighbours_ang": "1 Ir at 2.430, 2 Ir at 2.526, 4 Ir at 2.593, 2 Al at 2.891, 2 Al at 2.994", "bader_charge_e": 2.21}, {"element": "Ir", "height_ang": 3.3, "neighbours_ang": "4 Al at 2.526, 4 Al at 2.593, 2 Ir at 2.936, 2 Ir at 2.969, 2 Ir at 2.994", "bader_charge_e": -2.39}], "cell_ang": [[2.994, 0.0, 0.0], [0.0, 4.234, 0.0], [-1.497, -2.117, 22.929]], "atoms_ang": ["Ir 0.000 2.117 0.994", "Al 1.497 0.000 0.995", "Ir 0.000 0.000 3.043", "Al 1.497 2.117 3.056", "Ir 0.000 2.117 5.099", "Al 1.497 0.000 5.100", "Ir 0.000 0.000 7.133", "Al 1.497 2.117 7.199", "Ir 0.000 2.117 9.215", "Al 1.497 0.000 9.168", "Ir 1.497 0.000 11.598", "Al 0.000 2.117 11.644", "Ir 1.497 2.117 13.680", "Al 0.000 0.000 13.613", "Ir 1.497 0.000 15.714", "Al 0.000 2.117 15.713", "Ir 1.497 2.117 17.770", "Al 0.000 0.000 17.757", "Ir 1.497 0.000 19.818", "Al 0.000 2.117 19.818", "Ir 1.497 2.117 21.871", "Al 0.000 0.000 21.871"]}}, "free_path": {"highest_energy_mJ_per_m2": {"r2SCAN": 1191, "PBEsol": 1119, "RPBE": 1013, "LDA": 1116}, "agreement": "The methods agree on the sign. They span 178, or 16% of their mean size.", "its_share_of_the_vector": 0.73, "curve_r2SCAN": {"share_of_the_vector": [0.1, 0.2, 0.3, 0.4, 0.5, 0.6, 0.7, 0.73, 0.8, 0.9], "energy_mJ_per_m2": [320, 1061, 1170, 963, 831, 963, 1170, 1191, 1061, 320], "restoring_stress_GPa": [19.56, 14.73, -3.77, -7.56, 0.0, 7.56, 3.77, 0.0, -14.74, -19.56], "expansion_along_the_normal_ang": [0.04, 0.2, 0.24, 0.2, 0.18, 0.2, 0.24, 0.24, 0.2, 0.04], "move_to_the_side_ang": [0.02, 0.66, 1.13, 1.33, 1.41, 1.33, 1.13, 1.05, 0.66, 0.02], "shortest_distance_across_the_plane_ang": ["Al–Ir 2.42", "Al–Ir 2.45", "Al–Ir 2.51", "Al–Ir 2.50", "Al–Ir 2.50", "Al–Ir 2.50", "Al–Ir 2.51", "Ir–Al 2.50", "Al–Ir 2.45", "Al–Ir 2.42"]}, "at_the_highest_point_r2SCAN": {"on_the_coarser_mesh_mJ_per_m2": 1185, "nearest_inequivalent_atoms": [{"element": "Ir", "height_ang": -1.21, "neighbours_ang": "2 Al at 2.492, 1 Al at 2.503, 2 Al at 2.585, 2 Al at 2.603, 1 Ir at 2.807, 1 Ir at 2.879, 2 Ir at 2.994, 1 Ir at 3.020", "bader_charge_e": -2.38}, {"element": "Al", "height_ang": -1.13, "neighbours_ang": "1 Ir at 2.503, 2 Ir at 2.585, 4 Ir at 2.605, 1 Al at 2.664, 1 Al at 2.902, 2 Al at 2.994, 1 Al at 3.022", "bader_charge_e": 2.25}, {"element": "Al", "height_ang": 1.05, "neighbours_ang": "1 Ir at 2.503, 2 Ir at 2.585, 2 Ir at 2.602, 2 Ir at 2.607, 1 Al at 2.664, 1 Al at 2.902, 2 Al at 2.994, 1 Al at 3.022", "bader_charge_e": 2.25}, {"element": "Ir", "height_ang": 1.13, "neighbours_ang": "2 Al at 2.492, 1 Al at 2.503, 2 Al at 2.585, 2 Al at 2.602, 1 Ir at 2.807, 1 Ir at 2.879, 2 Ir at 2.994, 1 Ir at 3.020", "bader_charge_e": -2.38}, {"element": "Al", "height_ang": 3.12, "neighbours_ang": "2 Ir at 2.492, 2 Ir at 2.583, 2 Ir at 2.590, 2 Ir at 2.596, 1 Al at 2.902, 1 Al at 2.951, 1 Al at 2.975, 2 Al at 2.994, 1 Al at 3.022", "bader_charge_e": 2.34}, {"element": "Ir", "height_ang": 3.19, "neighbours_ang": "2 Al at 2.507, 2 Al at 2.590, 2 Al at 2.596, 2 Al at 2.607, 1 Ir at 2.879, 1 Ir at 2.930, 1 Ir at 2.953, 2 Ir at 2.994, 1 Ir at 3.020", "bader_charge_e": -2.31}], "cell_ang": [[2.994, 0.0, 0.0], [0.0, 4.234, 0.0], [0.808, 1.07, 22.825]], "atoms_ang": ["Ir 2.994 2.147 0.919", "Al 1.497 4.263 0.926", "Ir 2.994 4.262 2.967", "Al 1.497 2.144 2.985", "Ir 2.994 2.139 5.014", "Al 1.497 4.253 5.046", "Ir 2.994 4.240 7.057", "Al 1.497 2.119 7.119", "Ir 2.994 2.025 9.109", "Al 1.497 4.153 9.189", "Ir 0.808 3.340 11.455", "Al 2.305 1.212 11.374", "Ir 0.808 1.125 13.507", "Al 2.305 3.245 13.445", "Ir 0.808 3.225 15.550", "Al 2.305 1.111 15.518", "Ir 0.808 1.102 17.597", "Al 2.305 3.221 17.579", "Ir 0.808 3.218 19.645", "Al 2.305 1.101 19.638", "Ir 0.808 1.100 21.694", "Al 2.305 3.217 21.694"]}}, "perfect_crystal_r2SCAN": {"space_group": "Pm-3m (221)", "unstrained_cell_to_which_the_indices_refer": {"a_ang": 2.994, "b_ang": 2.994, "c_ang": 2.994, "alpha": 90.0, "beta": 90.0, "gamma": 90.0}, "bulk_modulus_at_fixed_shape_and_sites_GPa": 250, "stress_xx_yy_zz_GPa_tension_positive": [-6.8, -4.4, -14.0], "atoms": [{"element": "Ir", "neighbours_ang": "4 Al at 2.541, 4 Al at 2.593, 4 Ir at 2.949, 2 Ir at 2.994", "bader_charge_e": -2.35}, {"element": "Al", "neighbours_ang": "4 Ir at 2.541, 4 Ir at 2.593, 4 Al at 2.949, 2 Al at 2.994", "bader_charge_e": 2.35}]}, "notes_on_the_results": {"doubts": ["The free path has a cusp or a jump between two of its points, so its true top may lie between them."]}, "run_times": ["r²SCAN relaxation of the perfect crystal, in the DFT code (2 atoms): 17 s on 8 vCPUs (AMD EPYC).", "a search of paths of slip on the learned potential PET-MAD (12 atoms): 19 s on 16 vCPUs (Intel Xeon).", "r²SCAN single points of the perfect crystal, in the DFT code (22 atoms): 520 s on 8 vCPUs (Intel Xeon).", "r²SCAN relaxations and single points along a slip, in the DFT code, 4 runs (22 atoms): 509 to 4,702 s each on 16 vCPUs (Intel Xeon, Intel Xeon 6975P-C).", "PBEsol search for the perfect crystal's volume, in the DFT code (2 atoms): 5 s on 8 vCPUs (AMD EPYC).", "PBEsol single points on r²SCAN's structures, in the DFT code (22 atoms): 335 s on 16 vCPUs (AMD EPYC 9755).", "RPBE search for the perfect crystal's volume, in the DFT code (2 atoms): 6 s on 8 vCPUs (AMD EPYC).", "RPBE single points on r²SCAN's structures, in the DFT code (22 atoms): 116 s on 16 vCPUs (AMD EPYC).", "LDA search for the perfect crystal's volume, in the DFT code (2 atoms): 5 s on 8 vCPUs (AMD EPYC).", "LDA single points on r²SCAN's structures, in the DFT code (22 atoms): 271 s on 16 vCPUs (AMD EPYC 9755)."]}